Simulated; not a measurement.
{"series": "Paramagnetic pairs with a vacancy of C in 4H-SiC, at the charge -2", "what_changes": "its partner (a small v is a vacancy)", "about": "These values are gathered from the members' own records, and the series may have further members that aren't given here. A pair of members is compared in the methods that have both. The methods disagree on it if two put it in opposite orders, each by more than any stated margin, and it's otherwise too close to tell if one is within that margin. Signs are counted likewise. A percentage is null where the mean size is within the margin. Agreement between methods doesn't show that they're right.", "quantities": [{"quantity": "the principal hyperfine coupling of ¹³C, for the shell and along the axis where it's largest in HSE06, in MHz", "methods_and_checks": ["These are calculated by DFT in VASP, in HSE06, a dielectric-dependent PBE0, r²SCAN and PBEsol, all at HSE06's static structure, with no spin–orbit coupling. Even in the hybrids, a small isotropic part can be off by tens of per cent or more for that reason, as each record's tests on radicals show. Each cell has one k-point. For the same spin density a coupling goes as 1/S. Against measured couplings, HSE06's median error in size was 7% for nuclei other than transition-metal guests' own, which passed our check, and 39% for those, which missed it: d³ and d⁵ ions were too small, and the d⁷ and d⁸ ions of Co, Ni and Cu too large."], "members": [{"member": "Al_Si, S = 1/2", "note": "on the hexagonal site of Si and the quasi-cubic site of C. In PBEsol this coupling differs between the one k-point and a mesh by 18% of the larger.", "HSE06": 50.1, "DD-PBE0": 47.8, "r²SCAN": 58.8, "PBEsol": 41.8}, {"member": "Sc_Si, S = 1/2", "note": "on the hexagonal site of C and the quasi-cubic site of Si", "HSE06": 69.9, "DD-PBE0": 68.3, "r²SCAN": 76.4, "PBEsol": 64.4}, {"member": "V_Si, S = 1/2", "note": "on the hexagonal site of C and the quasi-cubic site of Si", "HSE06": -19.7, "DD-PBE0": -18.5, "r²SCAN": -14.3, "PBEsol": -17.4}], "agreement": {"margin": 1.0, "all methods": {"on_each_member's_sign": {"agree": 3, "disagree": 0}, "on_each_pair's_order": {"agree": 3, "disagree": 0}}, "DD-PBE0 against HSE06": {"on_each_member's_sign": {"agree": 3, "disagree": 0}, "on_each_pair's_order": {"agree": 3, "disagree": 0}, "mean_difference": -0.9, "mean_absolute_difference_as_percent_of_the_mean_size": 3.7, "mean_absolute_difference_in_changes_between_members_as_percent_of_their_mean_size": 3.9}, "r²SCAN against HSE06": {"on_each_member's_sign": {"agree": 3, "disagree": 0}, "on_each_pair's_order": {"agree": 3, "disagree": 0}, "mean_difference": 6.87, "mean_absolute_difference_as_percent_of_the_mean_size": 14.7, "mean_absolute_difference_in_changes_between_members_as_percent_of_their_mean_size": 3.7}, "PBEsol against HSE06": {"on_each_member's_sign": {"agree": 3, "disagree": 0}, "on_each_pair's_order": {"agree": 3, "disagree": 0}, "mean_difference": -3.83, "mean_absolute_difference_as_percent_of_the_mean_size": 11.5, "mean_absolute_difference_in_changes_between_members_as_percent_of_their_mean_size": 11.8}}}, {"quantity": "the principal hyperfine coupling of ²⁹Si, for the shell and along the axis where it's largest in HSE06, in MHz", "methods_and_checks": ["These are calculated by DFT in VASP, in HSE06, a dielectric-dependent PBE0, r²SCAN and PBEsol, all at HSE06's static structure, with no spin–orbit coupling. Even in the hybrids, a small isotropic part can be off by tens of per cent or more for that reason, as each record's tests on radicals show. Each cell has one k-point. For the same spin density a coupling goes as 1/S. Against measured couplings, HSE06's median error in size was 7% for nuclei other than transition-metal guests' own, which passed our check, and 39% for those, which missed it: d³ and d⁵ ions were too small, and the d⁷ and d⁸ ions of Co, Ni and Cu too large."], "members": [{"member": "Al_Si, S = 1/2", "note": "on the hexagonal site of Si and the quasi-cubic site of C", "HSE06": -408.0, "DD-PBE0": -389.0, "r²SCAN": -419.0, "PBEsol": -353.0}, {"member": "Sc_Si, S = 1/2", "note": "on the hexagonal site of C and the quasi-cubic site of Si", "HSE06": -324.0, "DD-PBE0": -309.0, "r²SCAN": -337.0, "PBEsol": -280.0}, {"member": "V_Si, S = 1/2", "note": "on the hexagonal site of C and the quasi-cubic site of Si", "HSE06": 156.0, "DD-PBE0": 115.0, "r²SCAN": 136.0, "PBEsol": 66.4}], "agreement": {"margin": 1.0, "all methods": {"on_each_member's_sign": {"agree": 3, "disagree": 0}, "on_each_pair's_order": {"agree": 3, "disagree": 0}}, "DD-PBE0 against HSE06": {"on_each_member's_sign": {"agree": 3, "disagree": 0}, "on_each_pair's_order": {"agree": 3, "disagree": 0}, "mean_difference": -2.33, "mean_absolute_difference_as_percent_of_the_mean_size": 8.4, "mean_absolute_difference_in_changes_between_members_as_percent_of_their_mean_size": 10.6}, "r²SCAN against HSE06": {"on_each_member's_sign": {"agree": 3, "disagree": 0}, "on_each_pair's_order": {"agree": 3, "disagree": 0}, "mean_difference": -14.7, "mean_absolute_difference_as_percent_of_the_mean_size": 5.0, "mean_absolute_difference_in_changes_between_members_as_percent_of_their_mean_size": 1.6}, "PBEsol against HSE06": {"on_each_member's_sign": {"agree": 3, "disagree": 0}, "on_each_pair's_order": {"agree": 3, "disagree": 0}, "mean_difference": 3.13, "mean_absolute_difference_as_percent_of_the_mean_size": 21.2, "mean_absolute_difference_in_changes_between_members_as_percent_of_their_mean_size": 25.6}}}]}